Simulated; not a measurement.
{"formula": "La2ZnSe4", "space_group": "Fd-3m", "property": "infrared spectrum", "method": {"name": "r²SCAN+rVV10, from the harmonic vibrations at Γ and the Born charges, with the response to a field in r²SCAN", "program": "dft", "known_error": "In our tests of r²SCAN on 200 measured infrared and Raman lines of 41 crystals, half of the frequencies were within 1.6% and nine in ten within 7%, soft ones worst, but no intensity was compared with a measurement."}, "notes": ["By symmetry, the optical modes are A1g + Eg + 3T2g, seen in Raman spectra alone; 4T1u, seen in infrared spectra alone; and 2A2u + 2Eu + T1g + 2T2u, seen in neither.", "Only a few kinds of bond are examined in naming a mode's motion, so it may also stretch others.", "The lines are at their harmonic, transverse frequencies. Stability away from Γ wasn't calculated. Intensities are areas, averaged over directions and for a mole of the formula as it's written. A relative one has the largest as 100, and is null where symmetry forbids the line. Only the main shares of the kinetic energy are given."], "caution": "The crystal's structure or ground state is in some doubt; see the notes after the results.", "values": {"infrared_active_lines": 4, "strongest_line_cm-1": 118, "its_intensity_km_per_mol": 1036, "total_intensity_km_per_mol": 2153, "highest_polar_longitudinal_frequency_cm-1": 215, "lines": [{"frequency_cm-1": 25, "symmetry": "T2u", "relative_intensity": null, "raman_active": false, "kinetic_energy": "La 61%, Se 39%"}, {"frequency_cm-1": 75, "symmetry": "Eu", "relative_intensity": null, "raman_active": false, "kinetic_energy": "La 60%, Se 40%"}, {"frequency_cm-1": 75, "symmetry": "T1u", "relative_intensity": 9, "raman_active": false, "kinetic_energy": "Se 47%, Zn 27%, La 26%", "motion": "bends ZnSe₄ groups"}, {"frequency_cm-1": 105, "symmetry": "T2g", "relative_intensity": null, "raman_active": true, "kinetic_energy": "Zn 70%, Se 30%"}, {"frequency_cm-1": 105, "symmetry": "Eg", "relative_intensity": null, "raman_active": true, "kinetic_energy": "Se 100%", "motion": "bends ZnSe₄ groups"}, {"frequency_cm-1": 106, "symmetry": "T1g", "relative_intensity": null, "raman_active": false, "kinetic_energy": "Se 100%", "motion": "turns ZnSe₄ groups"}, {"frequency_cm-1": 118, "symmetry": "T1u", "relative_intensity": 100, "raman_active": false, "kinetic_energy": "La 60%, Se 39%", "motion": "stretches La–Se"}, {"frequency_cm-1": 124, "symmetry": "T2u", "relative_intensity": null, "raman_active": false, "kinetic_energy": "Se 61%, La 39%", "motion": "turns ZnSe₄ groups"}, {"frequency_cm-1": 135, "symmetry": "T2g", "relative_intensity": null, "raman_active": true, "kinetic_energy": "Se 90%"}, {"frequency_cm-1": 139, "symmetry": "Eu", "relative_intensity": null, "raman_active": false, "kinetic_energy": "Se 60%, La 40%", "motion": "bends ZnSe₄ groups"}, {"frequency_cm-1": 141, "symmetry": "T1u", "relative_intensity": 60, "raman_active": false, "kinetic_energy": "Zn 60%, Se 32%", "motion": "stretches Zn–Se antisymmetrically"}, {"frequency_cm-1": 148, "symmetry": "A2u", "relative_intensity": null, "raman_active": false, "kinetic_energy": "Se 56%, La 44%", "motion": "stretches Zn–Se symmetrically"}, {"frequency_cm-1": 166, "symmetry": "T2g", "relative_intensity": null, "raman_active": true, "kinetic_energy": "Se 80%, Zn 20%", "motion": "stretches Zn–Se antisymmetrically"}, {"frequency_cm-1": 177, "symmetry": "T1u", "relative_intensity": 38, "raman_active": false, "kinetic_energy": "La 64%, Se 34%", "motion": "stretches La–Se"}, {"frequency_cm-1": 193, "symmetry": "A1g", "relative_intensity": null, "raman_active": true, "kinetic_energy": "Se 100%", "motion": "stretches Zn–Se symmetrically"}, {"frequency_cm-1": 208, "symmetry": "A2u", "relative_intensity": null, "raman_active": false, "kinetic_energy": "La 56%, Se 44%", "motion": "stretches La–Se"}]}, "structure": {"origin_choice": 2, "cell": {"a": 11.884}, "sites": [["La", "16c", 0, 0, 0], ["Zn", "8b", 0.375, 0.375, 0.375], ["Se", "32e", 0.2525, 0.2525, 0.2525]], "relaxed_in": "r²SCAN+rVV10", "starting_structure": "a guess, made by putting other elements into a known structure and scaling its cell"}, "ground_state": {"method": "r²SCAN+rVV10", "program": "dft", "energy_above_hull_meV_per_atom": 192, "magnetic_order": "none"}, "notes_on_the_results": {"notes": ["The Born charges, as means over directions and each element's atoms, are 3.95 for La, 2.85 for Zn and −2.69 for Se. A line's dipole needn't follow from the mean Born charges, since their principal values run from −3.58 to −2.24 for Se. A flat surface's strongest phonon polariton, at which the permittivity is −1, lies at 209 cm⁻¹, and most of its motion is that of lines of higher frequency than the one at 118 cm⁻¹.", "The remaining notes are on the crystal's structure and ground state.", "At its size, the gap in r²SCAN+rVV10 is typically 20 to 40% too narrow, by our tests, and can be under half the real one."]}, "run_times": {"this_property": ["r²SCAN+rVV10 finite-difference Γ-point phonons with their ground state (14 atoms, 5×5×5 k-mesh): 85 s on 16 vCPUs (Intel Xeon).", "r²SCAN DFPT permittivity and Born charges with their ground state (14 atoms, 5×5×5 k-mesh, further k-points of its own for the field's response): 49 s on 16 vCPUs (AMD EPYC).", "Together these used 36 vCPU-minutes."]}}